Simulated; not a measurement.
{"material": "Fm-3m BaO(100) on Fm-3m Ba₂MgWO₆(100)", "family": "junctions of semiconductors and insulators", "design": {"substrate": "Ba2MgWO6", "film": "BaO", "fit": 1}, "method": "One abrupt interface between two stoichiometric slabs in vacuum, at 0 K, with the film strained to the substrate. Indices are on the axes of each space group's standard setting. Each crystal was relaxed beforehand in r²SCAN+rVV10 in VASP. The learned potential PET-MAD ranked its faces and endings, and with D3 chose the arrangement, and but for magnetic metals and some other magnets set the film's thinning and inner displacements and each slab's far face, which DFT holds as they are. r²SCAN+rVV10 in our DFT code (PAW, 480 eV, dipole correction) relaxed up to 6 Å on each side of the interface, and the same atoms of each slab alone, for up to three pairs of endings. The values are those of the pair with the highest work of separation less the cost of its two cuts, which is the potential's less what the bare slabs gain in DFT. Band edges are those of the unstrained bulk crystals in HSE06, plus any spin–orbit shift from r²SCAN in VASP, lined up by the atoms' potentials in each slab's middle, and followed to the interface along any field there.", "check_against_measurements": {"summary": "The valence offsets were compared with published measurements on 103 pairs, whatever face was measured, and the conduction offsets on 40, many of them derived from measured gaps. They were 0.91 and 0.93 eV off (root mean square). Half of the valence offsets were within 0.38 eV, but 19 missed by over 1 eV, and the worst by 3.9 eV. Sorted afterwards, those with a face that is said to be made neutral by a partly filled plane, or with a warning of a field, did no better than predicting no change, and those with a gap of over 6 eV were about 1.2 eV off. The work and the dipole are unchecked. About a fifth of the library was added after this comparison: most of its magnets, ordered alloys and semimetals, every crystal of over 24 atoms, and those with Pr, Nd or a noble gas.", "properties": {"valence offset": {"bar": "missed, with a mean error in a change of 0.92 eV, against a bar of 0.35 and 1.76 for predicting no change", "least_change_taken_as_resolved": "0.95 eV"}, "conduction offset": {"bar": "missed, with a mean error in a change of 0.70 eV, against a bar of 0.35 and 1.42 for predicting no change", "least_change_taken_as_resolved": "0.95 eV"}}}, "known_limit": "Our DFT code often warns that a k-mesh, which is shifted off Γ, lacks the crystal's symmetry. For 107 bulk crystals with that warning, the HSE06 gaps were within 0.1 eV of VASP's. Its effect on the slabs is untested.", "warnings": ["Nothing tests how far the two crystals would react in time, or whether this interface could be grown. Other faces, endings or oxygen contents can give very different values."], "substrate": {"formula": "Ba2MgWO6", "space_group": "Fm-3m", "lattice_lengths_A": [8.076, 8.076, 8.076], "face": "(100)", "cells_in_the_ending": 1, "outer_planes_before_relaxing": "MgWO₄, Ba₂O₂ at 2.0 Å", "on_the_relaxed_bare_face": "each element's outermost atom lies at a depth of 0.0 Å for O, 0.0 Å for Mg, 0.2 Å for W and 2.0 Å for Ba", "hse06_gap_eV": 4.29, "r2scan_rvv10_gap_without_spin_orbit_coupling_eV": 3.31, "spin_orbit_coupling_included": true, "bare_ionisation_energy_eV": 7.36, "bare_electron_affinity_eV": 3.07}, "film": {"formula": "BaO", "space_group": "Fm-3m", "lattice_lengths_A": [5.516, 5.516, 5.516], "face": "(100)", "cells_in_the_ending": 1, "outer_planes_before_relaxing": "BaO, BaO at 2.8 Å", "on_the_relaxed_bare_face": "each element's outermost atom lies at a depth of 0.0 Å for Ba and 0.1 Å for O", "note": "The lattice lengths are the unstrained crystal's, and the bare levels the strained film's.", "hse06_gap_eV": 3.23, "r2scan_rvv10_gap_without_spin_orbit_coupling_eV": 2.27, "spin_orbit_coupling_included": true, "bare_ionisation_energy_eV": 4.3, "bare_electron_affinity_eV": 1.08}, "fit": "2 cells of BaO(100) on 1 of Ba₂MgWO₆(100), with [010] along [011], in 32.6 Å² and 78 atoms; the film is strained by +3.5% and +3.5% in the plane and −1.9% along its normal", "values": {"valence_offset_eV": 0.81, "conduction_offset_eV": -0.25, "work_of_separation_J_per_m2": 2.84, "shortest_distance_across_A": 1.97, "interface_dipole_eV": -2.25, "alignment": "straddling (type I), with the lower conduction edge in BaO and the higher valence edge in BaO"}, "standard_errors": {}, "definitions": {"valence_offset_eV": "The film's valence edge less the substrate's.", "conduction_offset_eV": "The film's conduction edge less the substrate's.", "work_of_separation_J_per_m2": "The energy to part the interface into two relaxed slabs, with the film still strained.", "shortest_distance_across_A": "The shortest distance between an atom of the substrate and one of the film.", "interface_dipole_eV": "How far joining raises the film's levels against the substrate's, from where a common vacuum level puts them."}, "search": ["the learned potential PET-MAD, with D3's dispersion, relaxed 30 placings of 3 pairs of endings, and has a work of separation of 2.80 J/m² for this one", "Ba₂MgWO₆ ends, before relaxing and in one cell of its face, in MgWO₄, Ba₂O₂ at 2.0 Å", "BaO ends, before relaxing and in one cell of its face, in BaO, BaO at 2.8 Å"], "other_endings": ["in the same DFT with Ba₂MgWO₆ ending in Ba₂O₂, MgWO₄ at 2.1 Å, which ranks 1.57 J/m² behind: valence offset +0.91 eV, conduction offset −0.15 eV, dipole +0.13 eV and work of separation 1.27 J/m², with a bare ionisation energy of 5.08 eV for Ba₂MgWO₆ and Ba–O nearest across (its joined cell's furthest atom, of Mg, moved 0.09 Å)"], "bonding": "shortest distance across 1.97 Å (O–W, the film's atom first); contacts within 1.17 times their covalent radii and 0.7 Å of both atoms' shortest: O–W 3.1 per nm² at 1.97 Å, O–Mg 3.1 per nm² at 2.05 Å, Ba–O 24.5 per nm² at 2.82 Å", "structure": {"cell_A": [[5.71, 0.0, 0.0], [0.0, 5.71, 0.0], [0.0, 0.0, 50.4]], "symbols": "O Ba Ba O Mg W O O O O O Ba Ba O Mg W O O O O O Ba Ba O Mg W O O O O O Ba Ba O Mg W O O O O O Ba Ba O Mg W O O O O Ba O Ba O Ba O Ba O Ba O Ba O Ba O Ba O Ba O Ba O Ba O Ba O Ba O Ba O", "substrate_atoms": 50, "positions_from_the_learned_potential_A": [[5.7, 5.71, 6.96], [0.0, 2.85, 7.14], [2.87, 0.0, 7.14], [2.86, 2.85, 7.17], [5.71, 0.0, 9.0], [2.86, 2.86, 9.1], [4.21, 1.49, 9.1], [1.5, 4.21, 9.1], [4.22, 4.21, 9.1], [1.5, 1.49, 9.1], [2.86, 2.86, 11.03], [2.86, 0.0, 11.13], [0.0, 2.86, 11.13], [0.0, 5.71, 11.22], [2.86, 2.86, 13.14], [0.0, -0.0, 13.14], [1.36, 4.35, 13.14], [4.35, 1.36, 13.14], [1.36, 1.36, 13.14], [4.35, 4.35, 13.14], [0.0, -0.0, 15.07], [-0.0, 2.86, 15.16], [2.86, -0.0, 15.16], [2.86, 2.86, 15.25], [0.0, 0.0, 17.18], [2.86, 2.86, 17.18], [4.22, 1.49, 17.18], [1.49, 4.22, 17.18], [4.22, 4.22, 17.18], [1.49, 1.49, 17.18], [2.86, 2.86, 19.11], [2.86, -0.0, 19.2], [0.0, 2.86, 19.2], [0.0, 0.0, 19.29], [2.85, 2.86, 21.21], [5.71, 0.0, 21.22], [1.36, 4.35, 21.22], [4.35, 1.36, 21.22], [1.36, 1.36, 21.22], [4.35, 4.35, 21.22], [5.71, 0.0, 23.15], [5.71, 2.86, 23.23], [2.85, 0.0, 23.23], [2.85, 2.85, 23.33], [5.71, 0.0, 25.34], [2.85, 2.86, 25.25], [4.21, 1.5, 25.26], [1.5, 4.21, 25.26], [4.21, 4.21, 25.26], [1.5, 1.5, 25.26], [2.87, 0.01, 43.44], [0.01, 5.69, 43.33], [0.02, 0.01, 40.79], [2.85, 0.0, 40.84], [2.87, 0.01, 38.06], [0.02, 0.01, 38.06], [0.02, 0.01, 35.36], [2.87, 0.01, 35.36], [2.87, 0.01, 32.65], [0.02, 0.01, 32.65], [0.02, 0.01, 29.93], [2.84, 5.71, 29.95], [5.71, 2.87, 27.22], [5.7, 5.7, 27.39], [0.02, 2.86, 43.44], [2.87, 2.84, 43.33], [2.88, 2.87, 40.79], [5.71, 2.86, 40.84], [0.02, 2.86, 38.06], [2.87, 2.86, 38.06], [2.87, 2.86, 35.36], [0.02, 2.86, 35.36], [0.02, 2.86, 32.65], [2.87, 2.86, 32.65], [2.91, 2.86, 29.99], [5.61, 2.86, 29.95], [2.86, 0.0, 27.22], [2.85, 2.86, 27.21]], "relaxed_positions_A": [[5.7, 5.71, 6.96], [0.0, 2.85, 7.14], [2.87, 0.0, 7.14], [2.86, 2.85, 7.17], [5.71, 0.0, 9.0], [2.86, 2.86, 9.1], [4.21, 1.49, 9.1], [1.5, 4.21, 9.1], [4.22, 4.21, 9.1], [1.5, 1.49, 9.1], [2.86, 2.86, 11.03], [2.86, 0.0, 11.13], [0.0, 2.86, 11.13], [0.0, 5.71, 11.22], [2.86, 2.86, 13.14], [0.0, 0.0, 13.14], [1.36, 4.35, 13.14], [4.35, 1.36, 13.14], [1.36, 1.36, 13.14], [4.35, 4.35, 13.14], [0.0, 0.0, 15.07], [0.0, 2.86, 15.16], [2.86, 0.0, 15.16], [2.86, 2.86, 15.25], [0.0, 0.0, 17.18], [2.86, 2.86, 17.18], [4.22, 1.49, 17.18], [1.49, 4.22, 17.18], [4.22, 4.22, 17.18], [1.49, 1.49, 17.18], [2.86, 2.86, 19.11], [2.86, 0.0, 19.2], [0.0, 2.86, 19.2], [0.0, 0.0, 19.29], [2.86, 2.86, 21.21], [5.71, 0.0, 21.23], [1.36, 4.35, 21.22], [4.35, 1.36, 21.22], [1.36, 1.36, 21.22], [4.35, 4.35, 21.22], [5.71, 0.0, 23.15], [5.71, 2.86, 23.23], [2.86, 0.0, 23.23], [2.86, 2.86, 23.33], [5.71, 0.0, 25.35], [2.85, 2.86, 25.25], [4.21, 1.5, 25.26], [1.5, 4.21, 25.26], [4.21, 4.21, 25.26], [1.5, 1.5, 25.26], [2.86, -0.0, 43.45], [-0.0, 5.69, 43.34], [0.01, 0.01, 40.79], [2.84, -0.0, 40.85], [2.86, 0.0, 38.07], [0.0, 0.0, 38.07], [0.0, 0.0, 35.36], [2.86, 0.0, 35.36], [2.86, 0.0, 32.66], [0.0, 0.0, 32.66], [0.0, 0.0, 29.95], [2.84, 5.71, 29.96], [5.71, 2.85, 27.23], [5.71, 5.71, 27.4], [0.0, 2.86, 43.45], [2.85, 2.83, 43.34], [2.86, 2.86, 40.79], [5.69, 2.85, 40.85], [0.0, 2.86, 38.07], [2.86, 2.86, 38.07], [2.86, 2.86, 35.36], [0.0, 2.86, 35.36], [0.0, 2.86, 32.66], [2.86, 2.86, 32.66], [2.87, 2.86, 30.0], [5.65, 2.86, 29.96], [2.85, 0.0, 27.23], [2.85, 2.86, 27.22]], "largest_force_eV_per_A": 0.008}, "run_times": ["structure search with the learned potential PET-MAD and D3 (78 atoms): 141 s on 16 vCPUs (Intel Xeon).", "r²SCAN+rVV10 potentials and edges of a bulk crystal in our DFT code, 2 runs (2 to 10 atoms): 4 to 14 s each on 16 vCPUs (AMD EPYC).", "HSE06 band edges of a bulk crystal in our DFT code, 2 runs (2 to 10 atoms): 5 to 14 s each on 16 vCPUs (AMD EPYC).", "r²SCAN+rVV10 relaxation of a slab in our DFT code, 5 runs (28 to 78 atoms): 27 to 188 s each on 16 vCPUs (AMD EPYC).", "r²SCAN+rVV10 single point of a slab in our DFT code, 5 runs (28 to 78 atoms): 20 to 78 s each on 16 vCPUs (AMD EPYC, Intel Xeon)."]}